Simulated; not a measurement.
{"material": "Fm-3m Na₂Se(110) on Pnma Sb₂S₃(100)", "family": "junctions of semiconductors and insulators", "design": {"substrate": "Sb2S3", "film": "Na2Se", "fit": 1}, "method": "One abrupt interface between two stoichiometric slabs in vacuum, at 0 K, with the film strained to the substrate. Indices are on the axes of each space group's standard setting. Each crystal was relaxed beforehand in r²SCAN+rVV10 in VASP. The learned potential PET-MAD ranked its faces and endings, and with D3 chose the arrangement, and but for magnetic metals and some other magnets set the film's thinning and inner displacements and each slab's far face, which DFT holds as they are. r²SCAN+rVV10 in our DFT code (PAW, 480 eV, dipole correction) relaxed up to 6 Å on each side of the interface, and the same atoms of each slab alone, for up to three pairs of endings. The values are those of the pair with the highest work of separation less the cost of its two cuts, which is the potential's less what the bare slabs gain in DFT. Band edges are those of the unstrained bulk crystals in HSE06, plus any spin–orbit shift from r²SCAN in VASP, lined up by the atoms' potentials in each slab's middle, and followed to the interface along any field there.", "check_against_measurements": {"summary": "The valence offsets were compared with published measurements on 103 pairs, whatever face was measured, and the conduction offsets on 40, many of them derived from measured gaps. They were 0.91 and 0.93 eV off (root mean square). Half of the valence offsets were within 0.38 eV, but 19 missed by over 1 eV, and the worst by 3.9 eV. Sorted afterwards, those with a face that is said to be made neutral by a partly filled plane, or with a warning of a field, did no better than predicting no change, and those with a gap of over 6 eV were about 1.2 eV off. The work and the dipole are unchecked. About a fifth of the library was added after this comparison: most of its magnets, ordered alloys and semimetals, every crystal of over 24 atoms, and those with Pr, Nd or a noble gas.", "properties": {"valence offset": {"bar": "missed, with a mean error in a change of 0.92 eV, against a bar of 0.35 and 1.76 for predicting no change", "least_change_taken_as_resolved": "0.95 eV"}, "conduction offset": {"bar": "missed, with a mean error in a change of 0.70 eV, against a bar of 0.35 and 1.42 for predicting no change", "least_change_taken_as_resolved": "0.95 eV"}}}, "known_limit": "Our DFT code often warns that a k-mesh, which is shifted off Γ, lacks the crystal's symmetry. For 107 bulk crystals with that warning, the HSE06 gaps were within 0.1 eV of VASP's. Its effect on the slabs is untested.", "warnings": ["Nothing tests how far the two crystals would react in time, or whether this interface could be grown. Other faces, endings or oxygen contents can give very different values."], "substrate": {"formula": "Sb2S3", "space_group": "Pnma", "lattice_lengths_A": [11.443, 3.839, 11.22], "face": "(100)", "cells_in_the_ending": 1, "outer_planes_before_relaxing": "S, SbS at 0.8 Å, SbS at 1.9 Å, SbS at 2.8 Å", "on_the_relaxed_bare_face": "each element's outermost atom lies at a depth of 0.0 Å for S and 0.7 Å for Sb", "hse06_gap_eV": 1.78, "r2scan_rvv10_gap_without_spin_orbit_coupling_eV": 1.47, "spin_orbit_coupling_included": true, "bare_ionisation_energy_eV": 5.78, "bare_electron_affinity_eV": 4.0}, "film": {"formula": "Na2Se", "space_group": "Fm-3m", "lattice_lengths_A": [6.736, 6.736, 6.736], "face": "(110)", "cells_in_the_ending": 1, "outer_planes_before_relaxing": "Na₂Se, Na₂Se at 2.4 Å", "on_the_relaxed_bare_face": "each element's outermost atom lies at a depth of 0.0 Å for Na and 0.0 Å for Se", "note": "The lattice lengths are the unstrained crystal's, and the bare levels the strained film's.", "hse06_gap_eV": 2.95, "r2scan_rvv10_gap_without_spin_orbit_coupling_eV": 2.66, "spin_orbit_coupling_included": true, "bare_ionisation_energy_eV": 5.3, "bare_electron_affinity_eV": 2.35}, "fit": "4 cells of Na₂Se(110) on 3 of Sb₂S₃(100), with [1-11] along [010], in 129.2 Å² and 216 atoms; the film is strained by +2.0% and −1.3% in the plane and −0.1% along its normal", "values": {"valence_offset_eV": -0.17, "conduction_offset_eV": 0.99, "work_of_separation_J_per_m2": 0.3, "shortest_distance_across_A": 2.74, "interface_dipole_eV": -0.66, "alignment": "straddling (type I), with the lower conduction edge in Sb₂S₃ and the higher valence edge in Sb₂S₃"}, "standard_errors": {}, "definitions": {"valence_offset_eV": "The film's valence edge less the substrate's.", "conduction_offset_eV": "The film's conduction edge less the substrate's.", "work_of_separation_J_per_m2": "The energy to part the interface into two relaxed slabs, with the film still strained.", "shortest_distance_across_A": "The shortest distance between an atom of the substrate and one of the film.", "interface_dipole_eV": "How far joining raises the film's levels against the substrate's, from where a common vacuum level puts them."}, "search": ["the learned potential PET-MAD, with D3's dispersion, relaxed 32 placings, and has a work of separation of 0.37 J/m² for this one", "Sb₂S₃ ends, before relaxing and in one cell of its face, in S, SbS at 0.8 Å, SbS at 1.9 Å, SbS at 2.8 Å", "Na₂Se ends, before relaxing and in one cell of its face, in Na₂Se, Na₂Se at 2.4 Å"], "other_endings": [], "bonding": "shortest distance across 2.74 Å (Se–Sb, the film's atom first); contacts within 1.17 times their covalent radii and 0.7 Å of both atoms' shortest: Se–Sb 0.8 per nm² at 2.74 Å, Na–S 3.9 per nm² at 2.84–3.13 Å, Na–Sb 0.8 per nm² at 3.46 Å", "structure": {"cell_A": [[-11.517, 0.0, 0.0], [-3.839, -11.22, 0.0], [0.0, 0.0, 53.76]], "symbols": "S Sb S S Sb Sb S S Sb S S Sb S S Sb Sb S S Sb S S Sb S S Sb Sb S S Sb S S Sb S S Sb Sb S S Sb S S Sb S S Sb Sb S S Sb S S Sb S S Sb Sb S S Sb S S Sb S S Sb Sb S S Sb S S Sb S S Sb Sb S S Sb S S Sb S S Sb Sb S S Sb S S Sb S S Sb Sb S S Sb S S Sb S S Sb Sb S S Sb S S Sb S S Sb Sb S S Sb S Na Na Se Na Na Se Na Na Se Na Na Se Na Na Se Na Na Se Na Na Se Na Na Se Na Na Se Na Na Se Na Na Se Na Na Se Na Na Se Na Na Se Na Na Se Na Na Se Na Na Se Na Na Se Na Na Se Na Na Se Na Na Se Na Na Se Na Na Se Na Na Se Na Na Se Na Na Se Na Na Se Na Na Se Na Na Se Na Na Se Na Na Se Na Na Se", "substrate_atoms": 120, "positions_from_the_learned_potential_A": [[-10.57, -9.14, 6.51], [-8.65, -10.79, 7.2], [-8.65, -6.27, 7.25], [-10.56, -1.45, 8.33], [-10.56, -7.39, 8.44], [-8.64, -3.62, 9.19], [-8.64, -9.91, 9.47], [-10.56, -4.97, 10.23], [-10.57, -0.42, 10.57], [-8.64, -2.2, 11.24], [-10.56, -7.75, 12.24], [-8.64, -6.0, 12.9], [-8.64, -10.54, 13.17], [-10.56, -4.24, 14.02], [-10.56, -9.27, 14.26], [-8.64, -1.95, 14.92], [-8.64, -6.98, 15.16], [-10.56, -0.68, 16.01], [-10.56, -5.22, 16.28], [-8.64, -3.47, 16.94], [-10.56, -9.08, 17.97], [-8.64, -10.83, 18.62], [-8.64, -6.29, 18.89], [-10.56, -1.37, 19.74], [-10.56, -7.56, 19.98], [-8.64, -3.66, 20.64], [-8.64, -9.85, 20.88], [-10.56, -4.93, 21.73], [-10.56, -0.39, 22.0], [-8.64, -2.14, 22.66], [-10.51, -7.72, 23.69], [-8.77, -5.88, 24.41], [-8.62, -10.55, 24.66], [-10.61, -4.31, 25.46], [-10.54, -9.15, 25.71], [-8.65, -1.7, 26.4], [-8.58, -6.98, 26.63], [-10.53, -0.52, 27.74], [-10.62, -4.98, 28.17], [-8.67, -3.43, 28.34], [-6.73, -9.14, 6.51], [-4.81, -10.79, 7.2], [-4.81, -6.27, 7.25], [-6.72, -1.45, 8.33], [-6.73, -7.39, 8.44], [-4.8, -3.62, 9.19], [-4.8, -9.91, 9.47], [-6.72, -4.97, 10.23], [-6.73, -0.42, 10.57], [-4.8, -2.2, 11.24], [-6.72, -7.75, 12.24], [-4.8, -6.0, 12.9], [-4.8, -10.54, 13.17], [-6.72, -4.24, 14.02], [-6.72, -9.27, 14.26], [-4.8, -1.95, 14.92], [-4.8, -6.98, 15.16], [-6.72, -0.68, 16.01], [-6.72, -5.22, 16.28], [-4.8, -3.47, 16.94], [-6.72, -9.08, 17.97], [-4.8, -10.83, 18.62], [-4.8, -6.29, 18.89], [-6.72, -1.37, 19.74], [-6.72, -7.56, 19.98], [-4.8, -3.66, 20.64], [-4.8, -9.85, 20.88], [-6.72, -4.93, 21.73], [-6.72, -0.39, 22.0], [-4.8, -2.14, 22.66], [-6.69, -7.82, 23.67], [-4.83, -6.13, 24.19], [-4.82, -10.65, 24.75], [-6.77, -4.11, 25.45], [-6.73, -9.25, 25.71], [-4.78, -1.88, 26.36], [-4.83, -6.92, 26.59], [-6.7, -0.65, 27.5], [-6.72, -5.27, 27.55], [-4.73, -3.55, 28.34], [-14.4, -9.14, 6.51], [-12.48, -10.79, 7.2], [-12.48, -6.27, 7.25], [-2.88, -1.45, 8.33], [-2.89, -7.39, 8.44], [-12.48, -3.62, 9.19], [-12.48, -9.91, 9.47], [-2.88, -4.97, 10.23], [-2.89, -0.42, 10.57], [-0.97, -2.2, 11.24], [-2.88, -7.75, 12.24], [-12.48, -6.0, 12.9], [-12.48, -10.54, 13.17], [-2.88, -4.24, 14.02], [-14.4, -9.27, 14.26], [-0.96, -1.95, 14.92], [-12.48, -6.98, 15.16], [-2.88, -0.68, 16.01], [-2.88, -5.22, 16.28], [-12.48, -3.47, 16.94], [-14.4, -9.08, 17.97], [-12.48, -10.83, 18.62], [-12.48, -6.29, 18.89], [-2.88, -1.37, 19.74], [-2.88, -7.56, 19.98], [-12.48, -3.66, 20.64], [-12.48, -9.85, 20.88], [-2.88, -4.93, 21.73], [-2.88, -0.39, 22.0], [-0.96, -2.14, 22.66], [-2.99, -7.8, 23.64], [-12.42, -5.81, 24.41], [-12.48, -10.45, 24.68], [-2.8, -4.19, 25.39], [-14.33, -9.09, 25.74], [-0.94, -1.6, 26.4], [-12.52, -7.11, 26.53], [-2.91, -0.64, 27.59], [-2.89, -5.22, 27.62], [-12.55, -3.39, 28.47], [-13.28, -8.98, 47.24], [-7.64, -0.28, 47.25], [-10.46, -8.84, 47.23], [-9.53, -10.23, 44.91], [-11.41, -7.44, 44.92], [-6.63, -1.82, 45.0], [-13.36, -8.84, 42.56], [-7.57, -0.41, 42.56], [-10.47, -8.83, 42.56], [-9.52, -10.24, 40.18], [-11.41, -7.42, 40.18], [-6.63, -1.82, 40.18], [-13.36, -8.84, 37.8], [-7.57, -0.41, 37.8], [-10.47, -8.83, 37.8], [-9.52, -10.24, 35.42], [-11.41, -7.42, 35.42], [-6.63, -1.82, 35.42], [-13.48, -8.86, 32.98], [-7.65, -0.37, 33.14], [-10.51, -8.85, 33.02], [-9.45, -10.4, 30.66], [-11.56, -7.47, 30.76], [-6.59, -1.73, 31.03], [-9.44, -6.17, 47.24], [-7.64, -8.69, 47.25], [-6.62, -6.03, 47.23], [-5.69, -7.43, 44.91], [-7.57, -4.63, 44.92], [-6.63, -10.24, 45.0], [-9.52, -6.03, 42.56], [-7.57, -8.83, 42.56], [-6.63, -6.03, 42.56], [-5.68, -7.44, 40.18], [-7.57, -4.62, 40.18], [-6.63, -10.24, 40.18], [-9.52, -6.03, 37.8], [-7.57, -8.83, 37.8], [-6.63, -6.03, 37.8], [-5.68, -7.44, 35.42], [-7.57, -4.62, 35.42], [-6.63, -10.24, 35.42], [-9.45, -6.18, 33.19], [-7.58, -8.85, 33.05], [-6.6, -6.02, 33.05], [-5.64, -7.52, 30.74], [-7.57, -4.32, 30.93], [-6.65, -10.12, 30.73], [-5.61, -3.37, 47.24], [-3.8, -5.89, 47.25], [-2.79, -3.23, 47.23], [-1.85, -4.62, 44.91], [-3.73, -1.83, 44.92], [-2.79, -7.43, 45.0], [-5.68, -3.23, 42.56], [-3.74, -6.02, 42.56], [-2.79, -3.22, 42.56], [-1.84, -4.63, 40.18], [-3.74, -1.81, 40.18], [-2.79, -7.43, 40.18], [-5.68, -3.23, 37.8], [-3.74, -6.02, 37.8], [-2.79, -3.22, 37.8], [-1.84, -4.63, 35.42], [-3.74, -1.81, 35.42], [-2.79, -7.43, 35.42], [-5.57, -3.19, 33.12], [-3.72, -6.01, 33.03], [-2.73, -3.21, 33.04], [-1.8, -4.69, 30.84], [-3.72, -1.71, 30.37], [-2.83, -7.39, 30.6], [-1.77, -0.56, 47.24], [-11.48, -3.08, 47.25], [-10.46, -0.42, 47.23], [-9.53, -1.82, 44.91], [-3.73, -10.24, 44.92], [-10.47, -4.63, 45.0], [-1.84, -0.42, 42.56], [-11.41, -3.22, 42.56], [-10.47, -0.42, 42.56], [-9.52, -1.83, 40.18], [-3.74, -10.23, 40.18], [-10.47, -4.63, 40.18], [-1.84, -0.42, 37.8], [-11.41, -3.22, 37.8], [-10.47, -0.42, 37.8], [-9.52, -1.83, 35.42], [-3.74, -10.23, 35.42], [-10.47, -4.63, 35.42], [-1.87, -0.38, 32.96], [-11.38, -3.14, 33.06], [-10.51, -0.4, 32.93], [-9.4, -1.71, 30.47], [-3.85, -10.17, 30.27], [-10.42, -4.88, 30.94]], "relaxed_positions_A": [[-10.57, -9.14, 6.51], [-8.65, -10.79, 7.2], [-8.65, -6.27, 7.25], [-10.56, -1.45, 8.33], [-10.56, -7.39, 8.44], [-8.64, -3.62, 9.19], [-8.64, -9.91, 9.47], [-10.56, -4.97, 10.23], [-10.57, -0.42, 10.57], [-8.64, -2.2, 11.24], [-10.56, -7.75, 12.24], [-8.64, -6.0, 12.9], [-8.64, -10.54, 13.17], [-10.56, -4.24, 14.02], [-10.56, -9.27, 14.26], [-8.64, -1.95, 14.92], [-8.64, -6.98, 15.16], [-10.56, -0.68, 16.01], [-10.56, -5.22, 16.28], [-8.64, -3.47, 16.94], [-10.56, -9.08, 17.97], [-8.64, -10.83, 18.62], [-8.64, -6.29, 18.89], [-10.56, -1.37, 19.74], [-10.56, -7.56, 19.98], [-8.64, -3.66, 20.64], [-8.64, -9.85, 20.88], [-10.56, -4.93, 21.73], [-10.56, -0.39, 22.0], [-8.64, -2.14, 22.66], [-10.5, -7.72, 23.68], [-8.78, -5.88, 24.41], [-8.62, -10.56, 24.62], [-10.61, -4.3, 25.44], [-10.52, -9.2, 25.67], [-8.67, -1.73, 26.39], [-8.58, -6.99, 26.62], [-10.53, -0.54, 27.72], [-10.62, -4.97, 28.2], [-8.67, -3.42, 28.34], [-6.73, -9.14, 6.51], [-4.81, -10.79, 7.2], [-4.81, -6.27, 7.25], [-6.72, -1.45, 8.33], [-6.73, -7.39, 8.44], [-4.8, -3.62, 9.19], [-4.8, -9.91, 9.47], [-6.72, -4.97, 10.23], [-6.73, -0.42, 10.57], [-4.8, -2.2, 11.24], [-6.72, -7.75, 12.24], [-4.8, -6.0, 12.9], [-4.8, -10.54, 13.17], [-6.72, -4.24, 14.02], [-6.72, -9.27, 14.26], [-4.8, -1.95, 14.92], [-4.8, -6.98, 15.16], [-6.72, -0.68, 16.01], [-6.72, -5.22, 16.28], [-4.8, -3.47, 16.94], [-6.72, -9.08, 17.97], [-4.8, -10.83, 18.62], [-4.8, -6.29, 18.89], [-6.72, -1.37, 19.74], [-6.72, -7.56, 19.98], [-4.8, -3.66, 20.64], [-4.8, -9.85, 20.88], [-6.72, -4.93, 21.73], [-6.72, -0.39, 22.0], [-4.8, -2.14, 22.66], [-6.69, -7.8, 23.67], [-4.83, -6.11, 24.21], [-4.82, -10.65, 24.72], [-6.76, -4.16, 25.47], [-6.73, -9.28, 25.69], [-4.78, -1.91, 26.39], [-4.82, -6.93, 26.59], [-6.71, -0.65, 27.48], [-6.74, -5.32, 27.57], [-4.74, -3.55, 28.36], [-14.4, -9.14, 6.51], [-12.48, -10.79, 7.2], [-12.48, -6.27, 7.25], [-2.88, -1.45, 8.33], [-2.89, -7.39, 8.44], [-12.48, -3.62, 9.19], [-12.48, -9.91, 9.47], [-2.88, -4.97, 10.23], [-2.89, -0.42, 10.57], [-0.97, -2.2, 11.24], [-2.88, -7.75, 12.24], [-12.48, -6.0, 12.9], [-12.48, -10.54, 13.17], [-2.88, -4.24, 14.02], [-14.4, -9.27, 14.26], [-0.96, -1.95, 14.92], [-12.48, -6.98, 15.16], [-2.88, -0.68, 16.01], [-2.88, -5.22, 16.28], [-12.48, -3.47, 16.94], [-14.4, -9.08, 17.97], [-12.48, -10.83, 18.62], [-12.48, -6.29, 18.89], [-2.88, -1.37, 19.74], [-2.88, -7.56, 19.98], [-12.48, -3.66, 20.64], [-12.48, -9.85, 20.88], [-2.88, -4.93, 21.73], [-2.88, -0.39, 22.0], [-0.96, -2.14, 22.66], [-2.98, -7.79, 23.62], [-12.43, -5.8, 24.41], [-12.47, -10.48, 24.65], [-2.82, -4.21, 25.38], [-14.33, -9.1, 25.7], [-0.95, -1.64, 26.41], [-12.55, -7.12, 26.52], [-2.92, -0.65, 27.59], [-2.89, -5.24, 27.63], [-12.53, -3.37, 28.47], [-13.28, -8.96, 47.27], [-7.64, -0.26, 47.28], [-10.46, -8.82, 47.26], [-9.53, -10.21, 44.94], [-11.41, -7.42, 44.95], [-6.63, -1.81, 45.04], [-13.36, -8.82, 42.59], [-7.57, -0.39, 42.59], [-10.47, -8.82, 42.59], [-9.52, -10.22, 40.21], [-11.41, -7.4, 40.21], [-6.63, -1.8, 40.21], [-13.36, -8.82, 37.83], [-7.57, -0.39, 37.83], [-10.47, -8.82, 37.83], [-9.52, -10.22, 35.45], [-11.41, -7.4, 35.45], [-6.63, -1.8, 35.45], [-13.47, -8.84, 33.01], [-7.63, -0.37, 33.15], [-10.51, -8.83, 33.04], [-9.44, -10.37, 30.74], [-11.55, -7.48, 30.76], [-6.59, -1.73, 30.98], [-9.44, -6.16, 47.27], [-7.64, -8.68, 47.28], [-6.62, -6.01, 47.26], [-5.69, -7.41, 44.94], [-7.57, -4.61, 44.95], [-6.63, -10.22, 45.04], [-9.52, -6.02, 42.59], [-7.57, -8.81, 42.59], [-6.63, -6.01, 42.59], [-5.68, -7.42, 40.21], [-7.57, -4.6, 40.21], [-6.63, -10.22, 40.21], [-9.52, -6.02, 37.83], [-7.57, -8.81, 37.83], [-6.63, -6.01, 37.83], [-5.68, -7.42, 35.45], [-7.57, -4.6, 35.45], [-6.63, -10.22, 35.45], [-9.44, -6.17, 33.22], [-7.57, -8.84, 33.07], [-6.6, -6.01, 33.05], [-5.67, -7.49, 30.71], [-7.55, -4.33, 30.93], [-6.65, -10.12, 30.7], [-5.6, -3.35, 47.27], [-3.8, -5.87, 47.28], [-2.78, -3.21, 47.26], [-1.85, -4.6, 44.94], [-3.73, -1.81, 44.95], [-2.79, -7.42, 45.04], [-5.68, -3.21, 42.59], [-3.73, -6.0, 42.59], [-2.79, -3.21, 42.59], [-1.84, -4.61, 40.21], [-3.73, -1.79, 40.21], [-2.79, -7.41, 40.21], [-5.68, -3.21, 37.83], [-3.73, -6.0, 37.83], [-2.79, -3.21, 37.83], [-1.84, -4.61, 35.45], [-3.73, -1.79, 35.45], [-2.79, -7.41, 35.45], [-5.58, -3.16, 33.14], [-3.73, -6.0, 33.06], [-2.74, -3.19, 33.04], [-1.81, -4.68, 30.87], [-3.72, -1.7, 30.43], [-2.83, -7.35, 30.57], [-1.76, -0.55, 47.27], [-11.48, -3.07, 47.28], [-10.46, -0.4, 47.26], [-9.53, -1.8, 44.94], [-3.73, -10.22, 44.95], [-10.47, -4.61, 45.04], [-1.84, -0.41, 42.59], [-11.41, -3.2, 42.59], [-10.47, -0.4, 42.59], [-9.52, -1.81, 40.21], [-3.73, -10.21, 40.21], [-10.47, -4.61, 40.21], [-1.84, -0.41, 37.83], [-11.41, -3.2, 37.83], [-10.47, -0.4, 37.83], [-9.52, -1.81, 35.45], [-3.73, -10.21, 35.45], [-10.47, -4.61, 35.45], [-1.88, -0.36, 32.98], [-11.39, -3.13, 33.11], [-10.51, -0.38, 32.91], [-9.4, -1.7, 30.5], [-3.83, -10.15, 30.34], [-10.42, -4.86, 30.93]], "largest_force_eV_per_A": 0.063}, "run_times": ["structure search with the learned potential PET-MAD and D3 (216 atoms): 454 s on 16 vCPUs (AMD EPYC).", "r²SCAN+rVV10 potentials and edges of a bulk crystal in our DFT code, 2 runs (3 to 20 atoms): 4 to 6 s each on 16 vCPUs (AMD EPYC).", "HSE06 band edges of a bulk crystal in our DFT code, 2 runs (3 to 20 atoms): 5 to 18 s each on 16 vCPUs (AMD EPYC).", "r²SCAN+rVV10 relaxation of a slab in our DFT code, 3 runs (96 to 216 atoms): 59 to 439 s each on 16 vCPUs (AMD EPYC, Intel Xeon).", "r²SCAN+rVV10 single point of a slab in our DFT code, 3 runs (96 to 216 atoms): 53 to 209 s each on 16 vCPUs (AMD EPYC)."]}